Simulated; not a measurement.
{"formula": "Pd8AuSi2", "space_group": "Immm", "property": "plasma frequency and Fermi velocity", "method": {"name": "r²SCAN", "program": "Our DFT code and BoltzTraP2 26.3.1", "known_error": "In our tests on 28 metals, its plasma frequencies missed the measured ones by 13% in the median and were mostly too high, most of all in the magnets Fe and FeSn, at 1.7 and 2.6 times the measured."}, "notes": ["BoltzTraP2 interpolated the bands from 4163 irreducible k-points. The sums over the Fermi surface are at 300 K, without spin–orbit coupling. The plasma frequency is Drude's, unscreened. All electrons are taken to have one mean free path λ, which isn't calculated. Correlations that make electrons heavier are left out."], "values": {"plasma_frequency_eV": 4.41, "rms_fermi_velocity_1e5_m_per_s": 5.45, "resistivity_times_mean_free_path_1e-16_ohm_m2": 14.9, "lowest_plasma_frequency_eV": 3.98, "highest_plasma_frequency_eV": 4.76, "resistivity_times_mean_free_path_along_best_axis_1e-16_ohm_m2": 13.9, "resistivity_times_mean_free_path_along_worst_axis_1e-16_ohm_m2": 17.2}, "structure": {"cell": {"a": 3.885, "b": 6.957, "c": 12.113}, "sites": [["Pd", "4g", 0, 0.3087, 0], ["Pd", "4i", 0, 0, 0.1542], ["Pd", "8l", 0, 0.2143, 0.3368], ["Au", "2b", 0, 0.5, 0.5], ["Si", "4j", 0.5, 0, 0.3121]], "relaxed_in": "r²SCAN", "starting_structure": "a guess, made by putting other elements into a known structure and scaling its cell"}, "ground_state": {"method": "r²SCAN", "program": "our DFT code", "energy_above_hull_meV_per_atom": 70, "magnetic_order": "none"}, "repeats": [{"of": "a sum over the Fermi surface", "report": ["Fermi surface at 300 K, on the structure that our DFT code relaxed, by BoltzTraP2 on VASP's bands in r²SCAN without spin–orbit coupling.", "The plasma frequency is 4.75 eV along a, 4.44 along c and 3.98 along b, with a root mean square of 4.40. The root-mean-square velocity is 5.44 × 10⁵ m/s. On its own k-mesh and at 300 K, this sum has 0.37 states per eV and atom at the Fermi level.", "With one mean free path for all electrons, the resistivity times that path is 13.9 × 10⁻¹⁶ Ω m² along c, 14.1 along a and 17.2 along b, with a harmonic mean of 14.9.", "Each run chooses its own uniform k-mesh, which here has 30,000 points, so part of any difference from another run may be the mesh's."], "run_times": {"this_calculation": ["BoltzTraP2, band interpolation and Boltzmann transport, 4 runs (11 atoms, 5 bands): from 5 s (93 irreducible k-points) to 14 s (1,513 irreducible k-points) on 4 vCPUs, summing to 34 s.", "BoltzTraP2, band interpolation and Boltzmann transport (11 atoms, 5 bands, 4,163 irreducible k-points): 52 s on 32 vCPUs (AMD EPYC)."]}}], "notes_on_the_results": {"notes": ["The plasma frequency is 4.76 eV along a, 4.45 along c and 3.98 along b, with a root mean square of 4.41. On their own k-mesh, these sums have 0.37 states per eV and atom at the Fermi level.", "The resistivity times λ is 13.9 × 10⁻¹⁶ Ω m² along c, 14.0 along a and 17.2 along b, with a harmonic mean of 14.9."]}, "run_times": {"this_property": ["Our DFT code, r²SCAN single point with band energies, 14 runs (11 atoms, 300 k-points): from 8 s (bands at 93 k-points) to 45 s (bands at 320 k-points) on 16 vCPUs, summing to 5.3 min.", "BoltzTraP2, band interpolation and Boltzmann transport, 4 runs (11 atoms, 5 bands): from 5 s (221 irreducible k-points) to 13 s (1,513 irreducible k-points) on 4 vCPUs (AMD EPYC), summing to 31 s.", "BoltzTraP2, band interpolation and Boltzmann transport (11 atoms, 5 bands, 4,163 irreducible k-points): 56 s on 32 vCPUs (AMD EPYC).", "Together these used 1.9 vCPU-hours."]}}